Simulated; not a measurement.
{"subject": "Segregation of C to the Σ5 (310)[001] symmetric tilt boundary of Rh (fcc)", "series": ["Guests at the Σ5 (310)[001] symmetric tilt boundary of Rh (fcc), in which the guest changes", "C at the grain boundaries of Rh (fcc), in which the boundary changes", "C at the Σ5 (310)[001] symmetric tilt boundary of fcc metals, in which the host changes"], "method": "Plane-wave PAW r²SCAN, at a cutoff of 450 eV, with no spin–orbit coupling, zero-point energy or entropy. The periodic cell has 152 sites and one guest for every 0.91 nm² of the boundary, 9.7 Å from its images. Its size is fixed, and its second boundary, whose atoms are held, is 11.8 Å away. The learned potential PET-MAD proposed forms at the boundary from 53 starts. r²SCAN relaxed 7 of those forms, mostly the likeliest to be lowest. The perfect crystal, in a cell of 108 sites, was searched likewise. The starts had the guest both on sites and in holes, and an atom that it replaces goes to the perfect crystal. A guest beside a vacancy wasn't tried, and a large one may lie lower there. Relaxations ran to 0.015 eV/Å, looser than the program's default, on 4 k-points with a Gaussian smearing of 0.25 eV. Each energy is a single point on 28 k-points, at a smearing of 0.15 eV, with a search for lower electronic states, extrapolated to no smearing. In those the program solves a few k-points and interpolates to the rest, which isn't its default, and the search's trials take a coarser mesh. The other cells' meshes are about as dense. The other methods are such single points on r²SCAN's lowest structures, scaled to their own volume of Rh: PBEsol (390 eV, lengths × 0.9943) and RPBE (390 eV, lengths × 1.0142). Neighbours are an element's atoms up to 1.25 times as far as its nearest. A segregation energy is a form's energy less that of the guest's lowest form in the perfect crystal, so a negative one means that the boundary binds it. Whether the guest would dissolve or precipitate isn't tested.", "known_errors": "In our tests on 14 cases in metals, twice the area moved the lowest segregation energy by 0.04 eV on average (6% of the mean size, and at most 0.20 eV), and the change in the work of separation by 0.05 eV on average (5% of the mean size, and at most 0.39 eV). Harder searches on other potentials found a form over 0.05 eV lower, in the bulk or at the boundary, in none of 40 random cases, and on the faces in 1 of 40.", "lab_check": "This sort missed its lab check, of segregation energies in metals. Differences between guests' enthalpies in one metal were off by 0.43 eV, or 139% of their measured size. The median of three of our higher-energy boundaries stood for a polycrystal. Ours is the lowest site's energy at 0 K, while a measurement is made hot, and averages over many sites.", "clean_boundary": {"method": "r²SCAN", "crystal": "fcc", "sigma": 5, "disorientation_deg": 36.87, "energy_J_m2": 1.458, "excess_volume_A": 0.35, "work_of_separation_J_m2": 4.14, "roomiest_hole_radius_A": 2.08, "roomiest_hole_radius_in_the_bulk_A": 1.9, "repeat_in_coincidence_cells": 1, "found_by": "A search of 3,467 trials on interatomic potentials, ranked by the learned PET-MAD, varied the grains' slide, the boundary's number of atoms and its repeat, at the crystal's composition. r²SCAN relaxed the lowest candidates, and this is the lowest of those that ended soundly, or the simplest that ties with it."}, "in_the_perfect_crystal": [{"form": "interstitial", "r²SCAN": {"nearest_site_of_the_clean_cell_A": 1.9, "guest_to_neighbours_A": {"Rh": [2.0, 2.0, 2.0, 2.0, 2.0, 2.0]}, "guest_Voronoi_volume_A3": 8.0, "largest_move_of_the_host_A": 0.1, "guest_Bader_charge_e": -0.59}}, {"form": "off its site, with one Rh site left empty 1.9 Å away", "r²SCAN": {"site_without_the_guest": {"neighbours": "12 Rh at a mean 2.69 Å", "Voronoi_volume_A3": 13.7}, "guest_off_that_site_A": 1.86, "guest_to_neighbours_A": {"Rh": [1.96, 1.96, 1.96, 1.96, 2.0]}, "guest_Voronoi_volume_A3": 10.8, "largest_move_of_the_host_A": 0.08, "guest_Bader_charge_e": -0.52, "above_the_lowest_eV": 1.32}}], "at_the_boundary": [{"form": "interstitial, 0.5 Å from the plane", "such_places_per_nm2": 8.76, "r²SCAN": {"nearest_site_of_the_clean_cell_A": 1.86, "guest_to_neighbours_A": {"Rh": [1.96, 1.98, 1.99, 1.99, 1.99]}, "guest_Voronoi_volume_A3": 9.8, "largest_move_of_the_host_A": 0.13, "guest_Bader_charge_e": -0.52, "segregation_energy_eV": -0.87}}, {"form": "interstitial, 1.0 Å from the plane", "such_places_per_nm2": 8.76, "r²SCAN": {"nearest_site_of_the_clean_cell_A": 1.87, "guest_to_neighbours_A": {"Rh": [2.0, 2.0, 2.01, 2.03, 2.05, 2.08]}, "guest_Voronoi_volume_A3": 8.5, "largest_move_of_the_host_A": 0.14, "guest_Bader_charge_e": -0.6, "segregation_energy_eV": -0.76}}, {"form": "interstitial, 0.9 Å from the plane", "such_places_per_nm2": 8.76, "r²SCAN": {"nearest_site_of_the_clean_cell_A": 2.05, "guest_to_neighbours_A": {"Rh": [1.98, 2.03, 2.1, 2.1, 2.1]}, "guest_Voronoi_volume_A3": 9.4, "largest_move_of_the_host_A": 0.12, "guest_Bader_charge_e": -0.54, "segregation_energy_eV": -0.58}}, {"form": "interstitial, 1.7 Å from the plane", "such_places_per_nm2": 8.76, "r²SCAN": {"nearest_site_of_the_clean_cell_A": 1.81, "guest_to_neighbours_A": {"Rh": [1.96, 1.97, 1.99, 1.99, 2.03]}, "guest_Voronoi_volume_A3": 9.5, "largest_move_of_the_host_A": 0.19, "guest_Bader_charge_e": -0.51, "segregation_energy_eV": -0.31}}, {"form": "interstitial, 2.6 Å from the plane", "such_places_per_nm2": 8.76, "r²SCAN": {"nearest_site_of_the_clean_cell_A": 1.76, "guest_to_neighbours_A": {"Rh": [1.99, 1.99, 1.99, 2.01, 2.03, 2.16]}, "guest_Voronoi_volume_A3": 8.4, "largest_move_of_the_host_A": 0.26, "guest_Bader_charge_e": -0.58, "segregation_energy_eV": -0.26}}, {"form": "off its site, 1.0 Å from the plane, with one Rh site left empty 2.0 Å away", "such_places_per_nm2": 8.76, "r²SCAN": {"site_without_the_guest": {"neighbours": "10 Rh at a mean 2.64 Å", "Voronoi_volume_A3": 14.3}, "guest_off_that_site_A": 2.0, "guest_to_neighbours_A": {"Rh": [1.94, 2.0, 2.0, 2.0, 2.0]}, "guest_Voronoi_volume_A3": 10.5, "largest_move_of_the_host_A": 0.33, "guest_Bader_charge_e": -0.54, "segregation_energy_eV": 0.03}}], "lowest_form": {"segregation_energy_eV": {"r²SCAN": -0.87, "PBEsol": -0.82, "RPBE": -0.71}, "agreement": "The methods agree on the sign. In r²SCAN, PBEsol and RPBE the boundary binds the guest. They span 0.16 eV, or 18% of the largest."}, "cohesion": {"method": "The cell is parted at the weakest cut that was found for the clean boundary (others may be as weak) by 13 Å of vacuum, with a dipole correction, and relaxed. The change in the work of separation is the guest's energy on the faces less that in its lowest form at the boundary (Rice and Wang's measure), so a positive one strengthens it and a negative one embrittles it. This is ideal brittle parting, with no plasticity, and it matters only as far as the guest gathers there. r²SCAN relaxed 3 of the potential's forms on the faces.", "lab_check": "This sort passed its lab check, of the sign of a guest's effect on cohesion in metals. Most of those measurements are loose, and the size of the change is unchecked.", "with_the_guest_in_its_lowest_form_on_or_just_under_either_face": {"form": "added, 0.3 Å beneath the outermost plane of a face", "r²SCAN": {"guest_to_neighbours_A": {"Rh": [1.96, 1.97, 1.99, 1.99, 2.1]}, "largest_move_of_the_host_A": 0.15, "guest_Bader_charge_e": -0.57, "change_in_work_function_eV": 0.03, "segregation_energy_eV": -1.41}, "change_in_work_of_separation_eV_per_guest": {"r²SCAN": -0.54, "PBEsol": -0.59, "RPBE": -0.52}, "at_this_coverage": {"r²SCAN": {"J_m2": -0.09, "percent_of_the_clean_work": -2.3}}, "agreement": "The methods agree on the sign. In r²SCAN, PBEsol and RPBE it lowers the work of separation of the boundary. They span 0.07 eV, or 12% of the largest."}, "with_the_guest_left_where_that_cut_finds_it": {"form": "added, 0.1 Å beyond the outermost plane of a face", "r²SCAN": {"guest_to_neighbours_A": {"Rh": [1.91, 1.91, 1.91, 2.02]}, "largest_move_of_the_host_A": 0.3, "guest_Bader_charge_e": -0.48, "change_in_work_function_eV": 0.09, "segregation_energy_eV": -1.37}, "change_in_work_of_separation_eV_per_guest": {"r²SCAN": -0.5, "PBEsol": -0.48, "RPBE": -0.48}, "at_this_coverage": {"r²SCAN": {"J_m2": -0.09, "percent_of_the_clean_work": -2.1}}, "agreement": "The methods agree on the sign. In r²SCAN, PBEsol and RPBE it lowers the work of this parting, which isn't the easiest. They span 0.02 eV, or 4% of the largest."}}, "structure": {"about": "The lowest form at the boundary, relaxed in r²SCAN, in Å, from the guest outwards. The boundary is normal to z.", "cell": [[7.601, 6.009, 0.0], [-7.601, 6.009, 0.0], [0.0, 0.0, 23.541]], "atoms": "C 0.00 0.00 0.00; Rh 0.00 1.91 -0.41; Rh 0.00 -1.19 1.58; Rh -1.98 -0.14 -0.06; Rh 1.98 -0.14 -0.06; Rh 0.00 -0.67 -1.88; Rh -1.94 0.61 2.32; Rh 1.94 0.61 2.32; Rh 1.92 1.18 -2.39; Rh -1.92 1.18 -2.39; Rh -1.92 -2.46 -1.28; Rh 1.92 -2.46 -1.28; Rh 0.00 2.41 2.78; Rh -1.94 2.92 1.11; Rh 1.94 2.92 1.11; Rh -1.90 -3.11 1.09; Rh 1.91 -3.11 1.09; Rh 0.00 0.02 4.01; Rh 0.00 2.98 -2.99; Rh -3.80 1.78 -0.51; Rh 3.81 1.78 -0.50; Rh -1.92 3.57 -1.27; Rh 1.92 3.57 -1.27; Rh 0.00 0.59 -4.21; Rh -3.80 -0.63 -1.80; Rh 3.81 -0.63 -1.80; Rh 0.00 -4.24 -0.47; Rh -1.90 -1.22 -3.62; Rh 1.91 -1.22 -3.62; Rh 0.00 -3.06 -2.98; Rh -1.89 -1.82 3.38; Rh 1.89 -1.82 3.38; Rh 3.80 -1.20 1.56; Rh -3.81 -1.20 1.56; Rh 0.00 -3.65 2.80; Rh 0.00 4.81 1.50; Rh -3.82 2.40 2.80; Rh 3.82 2.40 2.80; Rh -1.90 1.81 4.64; Rh 1.91 1.81 4.64; Rh -3.81 -0.01 4.01; Rh 3.82 -0.01 4.02; Rh 0.00 5.37 -1.75; Rh -1.90 2.37 -4.78; Rh 1.90 2.37 -4.78; Rh -5.68 -0.13 -0.07; Rh -3.80 2.98 -3.00; Rh 3.80 2.98 -3.00; Rh 5.68 -0.13 -0.07; Rh 0.00 -1.83 -5.39; Rh -3.80 0.57 -4.20; Rh 3.81 0.57 -4.20; Rh -1.90 4.19 3.38; Rh 1.90 4.19 3.38; Rh 0.00 -2.41 5.20; Rh -1.90 -0.62 5.78; Rh 1.90 -0.62 5.78; Rh -5.71 0.58 2.28; Rh 5.71 0.59 2.28; Rh -5.71 1.15 -2.35; Rh 5.71 1.15 -2.35; Rh -1.90 -3.65 -4.77; Rh 1.90 -3.65 -4.77; Rh -1.90 -0.02 -6.01; Rh 1.91 -0.02 -6.01; Rh 0.00 3.60 5.21; Rh 0.00 1.19 6.41; Rh -1.89 -4.21 4.63; Rh 1.90 -4.21 4.63; Rh 0.00 4.18 -5.39; Rh 0.00 1.77 -6.60; Rh -3.80 -1.83 -5.39; Rh 3.80 -1.83 -5.39; Rh 0.00 -5.44 -4.19; Rh -5.71 -1.22 -3.62; Rh 5.71 -1.23 -3.62; Rh -3.79 -2.41 5.21; Rh 3.80 -2.41 5.21; Rh 0.00 5.99 4.01; Rh -3.80 1.19 6.41; Rh 3.81 1.19 6.41; Rh 0.00 -1.23 7.60; Rh -1.90 -2.44 -7.16; Rh 1.90 -2.44 -7.16; Rh -3.80 1.77 -6.59; Rh 3.81 1.77 -6.59; Rh 0.00 -0.64 -7.79; Rh 0.01 -4.24 -6.58; Rh -1.90 2.99 7.03; Rh -1.90 -3.02 7.02; Rh 1.90 2.99 7.03; Rh 1.90 -3.02 7.02; Rh 0.00 -4.83 6.40; Rh -5.70 -0.63 5.79; Rh 5.70 -0.63 5.79; Rh -1.90 3.57 -7.16; Rh 1.90 3.57 -7.16; Rh -5.70 -0.02 -6.01; Rh 5.70 -0.02 -6.01; Rh -1.90 0.57 8.18; Rh 1.90 0.57 8.18; Rh -3.80 -1.22 7.60; Rh 3.80 -1.22 7.60; Rh -3.80 -0.64 -7.79; Rh 3.81 -0.64 -7.79; Rh -1.90 1.18 -8.42; Rh 1.91 1.18 -8.42; Rh 0.00 4.78 7.61; Rh 0.00 2.38 8.80; Rh 0.00 5.37 -7.79; Rh 0.01 2.98 -9.00; Rh 0.01 -3.04 -9.00; Rh 0.00 -3.64 8.80; Rh -1.89 -1.23 -9.50; Rh 1.91 -1.23 -9.50; Rh -1.89 -1.82 9.43; Rh 1.90 -1.82 9.43; Rh -3.80 2.37 8.80; Rh 3.80 2.37 8.80; Rh -5.70 0.57 8.18; Rh 5.70 0.57 8.18; Rh 0.00 -0.03 10.01; Rh -3.80 2.98 -9.00; Rh 3.81 2.98 -9.00; Rh -5.69 1.18 -8.41; Rh 5.71 1.18 -8.41; Rh 0.01 0.56 -10.27; Rh -1.90 4.19 9.43; Rh 1.91 4.19 9.43; Rh -3.80 -0.02 10.02; Rh 3.80 -0.02 10.02; Rh -1.90 1.78 10.51; Rh 1.91 1.78 10.51; Rh -3.80 0.56 -10.27; Rh 3.81 0.56 -10.27; Rh -1.90 2.47 -10.68; Rh 1.91 2.47 -10.68; Rh -5.70 -1.23 -9.50; Rh 5.71 -1.23 -9.50; Rh -1.89 -3.54 -10.68; Rh 1.91 -3.54 -10.68; Rh -1.89 -4.23 10.51; Rh 1.91 -4.23 10.51; Rh 0.01 -2.44 11.29; Rh 0.01 -5.45 -10.27; Rh 0.00 5.98 10.02; Rh 0.01 3.57 11.29; Rh -1.89 -0.54 11.69; Rh 1.91 -0.54 11.69; Rh -3.80 -2.44 11.29; Rh 3.81 -2.44 11.29; Rh -5.70 -0.54 11.69; Rh 5.71 -0.54 11.69"}, "run_times": ["relaxations with the learned potential PET-MAD, which propose the guest's sites, 3 runs (108 to 152 atoms): 63 to 474 s each on 16 vCPUs (AMD EPYC, Intel Xeon).", "r²SCAN relaxation, 12 runs (108 to 153 atoms): 100 to 828 s each on 8 vCPUs (AMD EPYC).", "r²SCAN single point, with a search for lower electronic states, in the DFT code, 9 runs (108 to 153 atoms): 33 to 222 s each on one H200.", "PBEsol stresses of the perfect crystal, for its lattice, in the DFT code (1 atoms): 6 s on 16 vCPUs (AMD EPYC).", "PBEsol single point, with a search for lower electronic states, in the DFT code, 3 runs (109 to 153 atoms): 24 to 39 s each on one H100.", "PBEsol single point, with a search for lower electronic states, in the DFT code, 4 runs (108 to 153 atoms): 22 to 38 s each on one H200.", "RPBE stresses of the perfect crystal, for its lattice, in the DFT code (1 atoms): 5 s on 16 vCPUs (AMD EPYC).", "RPBE single point, with a search for lower electronic states, in the DFT code, 5 runs (108 to 153 atoms): 19 to 38 s each on one H200.", "r²SCAN single point, with a search for lower electronic states, in the DFT code, 4 runs (153 atoms): 41 to 151 s each on one H100.", "RPBE single point, with a search for lower electronic states, in the DFT code, 2 runs (152 to 153 atoms): 25 to 42 s each on one H100.", "r²SCAN relaxation (152 atoms): 291 s on 16 vCPUs (AMD EPYC).", "r²SCAN relaxation (153 atoms): 16 s on one H200.", "r²SCAN relaxation, 3 runs (152 to 153 atoms): 19 to 21 s each on one H100.", "r²SCAN single point, with a search for lower electronic states, in the DFT code (152 atoms): 3,318 s on 16 vCPUs (AMD EPYC)."]}